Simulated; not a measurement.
{"reaction": "NH3 + cyclo[OSiH2OSiH2OSiH2OSiH2] → NH2SiH2OSiH2OSiH2OSiH2OH", "site": "cyclo[OSiH2OSiH2OSiH2OSiH2] stands for a siloxane ring of four Si. The surface is silica.", "what": "Exchange, which opens the ring. It breaks H–N and Si–O, and makes H–O and Si–N.", "about": "In area-selective deposition, unwanted growth often starts at a few sites or flaws of the surface that should stay bare. This is one first reaction at such a site, of a precursor, a fragment of one, an inhibitor, a co-reactant or a by-product. The second reactant is a small molecule that stands for one site of a surface, and its other groups only cap the bonds that would go on into the solid. It's free in the gas, so it lacks the solid's stiffness, crowding and neighbouring sites, and a cap that bends round and binds can set a value or a trend. Each molecule is taken as a monomer, though some dimerise, as many of Al's do. The entropies and rates are those of two free molecules, so they don't give a chance of sticking to a surface. The reaction was listed by rule, so the same pair may react faster in another way, and its molecules may never have been made. A complex may be held by a cap, and needn't be the lowest. Formulas show which atoms were joined at the start, and no multiple bonds.", "method": {"program": "PySCF 2.15.1, in Gaussian basis sets with density fitting. Elements beyond Kr have scalar-relativistic core potentials, and lighter ones no relativity.", "search": "The learned potential OrbMol-v2 searched each molecule's shapes, conformers and spins. It sought the path from random guesses with the bonds half made, and by drawing the free molecules together, and followed each saddle down on both sides. Isomers of one complex are taken to interconvert freely.", "structures": "The lowest few forms of each molecule and the lowest path's saddles were relaxed in ωB97X-D3(BJ), in def2-TZVP with def2-SVP on C and H. So were that path's intermediates, and the reactants' complex and the deepest one where the potential binds them by over 34 kJ/mol, in one whole spin. That functional also gave the harmonic vibrations (by finite differences), the dipoles, the Mayer bond orders and the Hirshfeld charges, whose free atoms are spherical, spin-restricted Hartree–Fock ones.", "energies": "Single points on those structures in def2-TZVPD, with no counterpoise correction. ωB97M-V is the main method, and each molecule has the spin that is lowest in it. Open shells are unrestricted, and so is a singlet saddle, pair's complex or molecule with a partly filled d shell, where ωB97X-D3(BJ) finds that lower. Those states were tested for stability only in that functional, from which the others start. The d⁰ molecules of Cr, Ru and Os were tested too, unless a doubt says otherwise, but are taken as open shells only where all four functionals prefer that by 8 kJ/mol or more, since exact exchange favours it. Other singlet molecules are restricted and untested. r²SCAN has no exact exchange, and usually puts barriers too low. Spin–orbit coupling is left out, but for the levels of free O, OH and halogen atoms, which are from separate first-order PBE0 runs in our DFT code.", "CCSD(T)": "On restricted Hartree–Fock orbitals with a frozen core, in def2-TZVPP, plus MP2's change on going to def2-QZVPP. It isn't extrapolated to a complete basis. Transition metals' outer s and p shells, and the d shells of Ga to Br and In to I, are correlated in these valence bases with no counterpoise correction, which overbinds their saddles and complexes (by up to 26 kJ/mol, or 39%, in a few tests in MP2).", "thermal_terms": "Ideal gases at 1 bar, of rigid rotors with unscaled harmonic vibrations, each in one conformer. The entropy of modes under about 100 cm⁻¹ is damped by Grimme's formula. All the methods share these terms.", "rates": "Transition-state theory from the free reactants over each saddle, with Eckart's tunnelling. That is in series with their meeting, as hard spheres 5 Å across, and with the products' parting, by detailed balance with such a meeting (or for a single product, with its falling apart at kT/h). They're forward rates, in the limit of high pressure, with any complex in a steady state. An error of 10 kJ/mol changes one eightfold at 300 °C. The shared entropies' error can be tenfold too, and isn't in the spread."}, "known_errors": ["Against measurements on small molecules, ωB97M-V missed three of our five marks. Its reaction enthalpies are off by 7 kJ/mol on average (8%) in 27 cases with no transition metal, which passed, and by 20 (24%) in 14 with one, which missed. Its 16 rates of abstraction are off threefold on average, which passed. Its 12 other rates are off twentyfold, and their changes between like cases by 106%, which missed. The worst are its only two of transition metals: Ti(NMe2)4 with NH3 is ten million times too slow, for no known reason, and Fe(CO)4 with H2, which changes spin, 20,000 times too fast. Its 20 activation energies are off by 7 kJ/mol (42%), which missed. In that order CCSD(T), which lacks that Ti case, is off by 6%, 16%, elevenfold, eightfold and 21%. Four more cases have no calculated rate. Nearly all the rates are of silanes and germanes, and none is of Mo, W, Ru, Rh or Ir, nor of an exchange between centres, a silylation, an addition to an oxo or a transfer of O.", "In 47 random cases with a rate, most of them small, a separate search from other random starts gave one over ten times higher in 1 (2%), by 300,000 times, and over ten times lower in 2.", "DFT refines only the potential's lowest saddle for a stage, unless that fails. ", "No site's model was checked against a measurement on a surface. So a small difference between two sites may be chance."], "molecules": {"NH3": {"spin": "singlet", "reacting_bonds": ["H–N 1.01 Å, order 1.00"], "dipole_D": 1.7, "symmetry_number": 3}, "cyclo[OSiH2OSiH2OSiH2OSiH2]": {"spin": "singlet", "reacting_bonds": ["Si–O 1.63 Å, order 1.12"], "charges_e": ["Si +0.50"], "dipole_D": 0.0, "symmetry_number": 4}, "NH2SiH2OSiH2OSiH2OSiH2OH": {"spin": "singlet", "reacting_bonds": ["H–O 0.97 Å, order 0.91", "Si–N 1.70 Å, order 1.23"], "charges_e": ["Si +0.44"], "dipole_D": 2.66, "symmetry_number": 1}}, "the_parted_bond_in_the_product": "H–N 4.11 Å, order 0.00", "reaction_enthalpy_at_298_K_kJ_mol": {"ωB97M-V": 37.0, "PW6B95-D3(BJ)": 37.9, "PBE0-D3(BJ)": 34.6, "r²SCAN-D4": 38.5, "CCSD(T)": 44.3, "range": "9.7 kJ/mol, 25% of their mean size", "signs": "agree"}, "of_which_zero_point_kJ_mol": 4.9, "reaction_entropy_at_298_K_J_mol_K": -126.6, "ωB97M-V_reaction_free_energy_at_1_bar_kJ_mol": {"100 °C": 84.2, "200 °C": 96.6, "300 °C": 108.6, "400 °C": 120.3}, "paths": [{"whole_spin": "singlet", "tries": 128, "path": "The lowest found. A lower one may exist.", "stages": [{"saddle_between": "the reactants' complex and the product, by descents on the potential, whose saddle is like this one", "imaginary_mode_cm-1": "249i", "enthalpy_over_the_free_reactants_at_298_K_kJ_mol": {"ωB97M-V": 116.4, "PW6B95-D3(BJ)": 116.4, "PBE0-D3(BJ)": 109.7, "r²SCAN-D4": 110.6, "CCSD(T)": 126.6, "range": "16.9 kJ/mol, 15% of their mean size", "signs": "agree"}, "of_which_zero_point_kJ_mol": 7.6, "entropy_at_298_K_J_mol_K": -161.6, "parting": ["H–N 1.09 Å, order 0.79", "Si–O 2.34 Å, order 0.28"], "forming": ["H–O 1.51 Å, order 0.19", "Si–N 1.86 Å, order 0.82"], "charge_on_the_first_reactants_atoms_e": 0.33, "structure_Å": "N 0.00 0.00 0.00; H 0.96 0.28 -0.44; H -0.28 0.58 0.79; H -0.75 -0.03 -0.68; O 1.50 -1.82 -3.29; Si 2.11 -0.34 -3.67; H 2.33 -0.31 -5.13; H 1.10 0.68 -3.28; O 3.54 -0.07 -2.92; Si 3.68 -0.04 -1.26; H 4.08 1.34 -0.89; H 4.78 -0.97 -0.90; O 2.26 -0.45 -0.64; Si 0.61 -1.70 0.46; H -0.61 -2.18 1.17; H 1.67 -1.64 1.48; O 0.68 -2.66 -0.84; Si 1.70 -2.92 -2.11; H 1.29 -4.23 -2.66; H 3.10 -2.96 -1.64"}]}], "rates": {"°C": [100, 200, 300, 400], "log10_rate_constant_cm3_per_molecule_and_s": {"ωB97M-V": [-31.0, -27.3, -24.9, -23.1], "PW6B95-D3(BJ)": [-31.0, -27.3, -24.9, -23.1], "PBE0-D3(BJ)": [-30.1, -26.6, -24.2, -22.6], "r²SCAN-D4": [-30.2, -26.7, -24.3, -22.6], "CCSD(T)": [-32.5, -28.5, -25.8, -23.9], "range": [2.4, 1.9, 1.6, 1.3]}, "ωB97M-V_log10_chance_per_collision": [-21.8, -18.1, -15.7, -14.0], "ωB97M-V_limited_at_300_°C_by": "a saddle", "ωB97M-V_tunnelling_factor_at_the_highest_saddle": [1.0, 1.0, 1.0, 1.0]}, "run_times": ["search over shapes, conformers and spins, with the learned potential OrbMol-v2, 3 runs (4 to 20 atoms): 12 to 176 s each on 4 vCPUs (AMD EPYC, Intel Xeon).", "ωB97X-D3(BJ) relaxations and vibrations, and single points in four functionals, in PySCF (4 atoms): 16 s on 4 vCPUs (AMD EPYC).", "ωB97X-D3(BJ) relaxations and vibrations, and single points in four functionals, in PySCF, 2 runs (16 to 20 atoms): 630 to 1,510 s each on 16 vCPUs (AMD EPYC).", "search for a reaction's path, with the learned potential OrbMol-v2, 2 runs (20 atoms): 559 to 765 s each on 16 vCPUs (AMD EPYC).", "ωB97X-D3(BJ) saddle search and vibrations, and single points in four functionals, in PySCF (20 atoms): 1,666 s on 16 vCPUs (Intel Xeon).", "CCSD(T) in a triple-zeta basis, and MP2 in that and a quadruple-zeta one, in PySCF, 3 runs (16 to 20 atoms): 2,410 to 6,357 s each on 32 vCPUs (AMD EPYC, Intel Xeon).", "CCSD(T) in a triple-zeta basis, and MP2 in that and a quadruple-zeta one, in PySCF (4 atoms): 8 s on 4 vCPUs (AMD EPYC)."]}